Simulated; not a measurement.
{"series": "Ordered monolayers: R–OH → RO* + ½ H₂; bare Rh(111); 3.22 molecules per nm²", "what_changes": "the tail", "about": "These values are gathered from the members' own records, and the series may have further members that aren't given here. A pair of members is compared in the methods that have both. The methods disagree on it if two put it in opposite orders, each by more than any stated margin, and it's otherwise too close to tell if one is within that margin. Signs are counted likewise. A percentage is null where the mean size is within the margin. Agreement between methods doesn't show that they're right.", "quantities": [{"quantity": "the energy of the equation, per molecule, in eV", "methods_and_checks": ["Plane-wave PAW DFT in VASP 6.6.1, at 0 K with no vibrations. rev-vdW-DF2 relaxed the structures, and r²SCAN+rVV10, optB88-vdW and BEEF-vdW are single points on those. These calculations missed our marks against measured monolayers, as their changes of work function are off by 69 to 87%, mostly too negative, and their energies are unchecked. A second, harder search of 55 random layers found a packing over 0.1 eV lower for 3 of them, by up to 0.3 eV (16%). It moved their changes of work function, which depend strongly on the packing, by about 0.14 eV (12%) on average, and by up to 1.6 eV."], "members": [{"member": "R = phenyl", "note": "A ring has leant over, and binds the metal through its own carbons, so its values are unlike an upright layer's, which in BEEF-vdW is often the lower.", "rev-vdW-DF2": -1.4, "r²SCAN+rVV10": -1.66, "optB88-vdW": -1.38, "BEEF-vdW": -0.54}, {"member": "R = 1H,1H,2H,2H-perfluorodecyl", "rev-vdW-DF2": -0.94, "r²SCAN+rVV10": -1.26, "optB88-vdW": -1.45, "BEEF-vdW": -0.8}], "agreement": {"margin": 0.1, "all methods": {"on_each_member's_sign": {"agree": 2, "disagree": 0}, "on_each_pair's_order": {"agree": 0, "disagree": 1}}, "r²SCAN+rVV10 against rev-vdW-DF2": {"on_each_member's_sign": {"agree": 2, "disagree": 0}, "on_each_pair's_order": {"agree": 1, "disagree": 0}, "mean_difference": -0.29, "mean_absolute_difference_as_percent_of_the_mean_size": 24.8, "mean_absolute_difference_in_changes_between_members_as_percent_of_their_mean_size": 13.0}, "optB88-vdW against rev-vdW-DF2": {"on_each_member's_sign": {"agree": 2, "disagree": 0}, "on_each_pair's_order": {"agree": 0, "disagree": 0, "too_close_to_tell": 1}, "mean_difference": -0.245, "mean_absolute_difference_as_percent_of_the_mean_size": 22.6, "mean_absolute_difference_in_changes_between_members_as_percent_of_their_mean_size": 115.2}, "BEEF-vdW against rev-vdW-DF2": {"on_each_member's_sign": {"agree": 2, "disagree": 0}, "on_each_pair's_order": {"agree": 0, "disagree": 1}, "mean_difference": 0.5, "mean_absolute_difference_as_percent_of_the_mean_size": 42.7, "mean_absolute_difference_in_changes_between_members_as_percent_of_their_mean_size": 156.5}}}, {"quantity": "the change of work function, in eV", "methods_and_checks": ["Plane-wave PAW DFT in VASP 6.6.1, at 0 K with no vibrations. rev-vdW-DF2 relaxed the structures, and r²SCAN+rVV10, optB88-vdW and BEEF-vdW are single points on those. These calculations missed our marks against measured monolayers, as their changes of work function are off by 69 to 87%, mostly too negative, and their energies are unchecked. A second, harder search of 55 random layers found a packing over 0.1 eV lower for 3 of them, by up to 0.3 eV (16%). It moved their changes of work function, which depend strongly on the packing, by about 0.14 eV (12%) on average, and by up to 1.6 eV."], "members": [{"member": "R = phenyl", "note": "A ring has leant over, and binds the metal through its own carbons, so its values are unlike an upright layer's, which in BEEF-vdW is often the lower.", "rev-vdW-DF2": -1.24, "r²SCAN+rVV10": -1.15, "optB88-vdW": -1.18, "BEEF-vdW": -1.04}, {"member": "R = 1H,1H,2H,2H-perfluorodecyl", "rev-vdW-DF2": -0.1, "r²SCAN+rVV10": -0.03, "optB88-vdW": -0.06, "BEEF-vdW": 0.07}], "agreement": {"margin": 0.3, "all methods": {"on_each_member's_sign": {"agree": 1, "disagree": 0, "too_close_to_tell": 1}, "on_each_pair's_order": {"agree": 1, "disagree": 0}}, "r²SCAN+rVV10 against rev-vdW-DF2": {"on_each_member's_sign": {"agree": 1, "disagree": 0, "too_close_to_tell": 1}, "on_each_pair's_order": {"agree": 1, "disagree": 0}, "mean_difference": 0.08, "mean_absolute_difference_as_percent_of_the_mean_size": 11.9, "mean_absolute_difference_in_changes_between_members_as_percent_of_their_mean_size": 1.8}, "optB88-vdW against rev-vdW-DF2": {"on_each_member's_sign": {"agree": 1, "disagree": 0, "too_close_to_tell": 1}, "on_each_pair's_order": {"agree": 1, "disagree": 0}, "mean_difference": 0.05, "mean_absolute_difference_as_percent_of_the_mean_size": 7.5, "mean_absolute_difference_in_changes_between_members_as_percent_of_their_mean_size": 1.8}, "BEEF-vdW against rev-vdW-DF2": {"on_each_member's_sign": {"agree": 1, "disagree": 0, "too_close_to_tell": 1}, "on_each_pair's_order": {"agree": 1, "disagree": 0}, "mean_difference": 0.185, "mean_absolute_difference_as_percent_of_the_mean_size": 27.6, "mean_absolute_difference_in_changes_between_members_as_percent_of_their_mean_size": 2.6}}}]}